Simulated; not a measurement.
{"property": "cleavage", "host": "NaCl", "host_structure": "rock-salt", "plane": "(2 1 0)", "series": ["The cleavage of rock-salt NaCl", "The cleavage of rock-salt crystals on (2 1 0)"], "definition": "The work of separation is the energy to part the crystal at a cut, per unit area, and so is the sum of the two new faces' energies. The rigid one moves the two sides apart with no atom relaxed, and the traction is its slope with the opening. The cut is the one with the lowest relaxed work that was found in the plane's own cell, and the lowest work also counts any wider cell that was searched. Griffith's toughness is the stress intensity at which a sharp mode-I crack on this plane releases the lowest work, by anisotropic elasticity in plane strain. It is given as a range over the directions of the crack's front. It leaves out lattice trapping and plastic flow, so a ductile metal's real toughness is far higher. The z axis is the plane's normal, so a slab's upper face is (2 1 0).", "method": "r²SCAN in VASP 6.6.1 (a patched build), on 26 atoms that are 16.3 Å thick, in a cell of 5.60 × 6.86 Å at 66°, with about 12.5 Å of vacuum once they're apart. The learned potential PET-MAD ranked 2 cuts of the plane's own cell, and searched the lowest for other forms, in 34 relaxations from shakes and bursts of heat. It searched 2 doubled cells likewise, for reconstructions and stepped cuts, in 1584 more. r²SCAN then relaxed the starts that are listed, and every value and structure here is DFT's. No atom was added or removed, and a reconstruction of a longer period would be missed. Proposed forms in which a layer peels off were left out, since in a metastable crystal they begin another phase. So were clean faces on which the search's heat or hard shakes had put an atom on another element's site, or sunk one metal below another, which takes diffusion. The slab's middle, with 6 of its atoms, was held as in the crystal. The rest was relaxed on 8 k-points, and the energy is on 15 k-points, with Gaussian smearing of 0.07 eV and, where its faces differ, a dipole correction. A relaxation had that only if the slab has a gap and its two vacuum levels differ by over 1 eV. The closed cell has the same points in the plane, and its cut was opened by lengthening its third vector. All values are from plane waves to 600 eV and the PAW datasets Na_pv and Cl_h. Stresses were corrected for the basis's Pulay stress. Moments, parallel on each face, were tried on the atoms that lose bonds, in the rigid cut and in any low slab with a gap under 0.6 eV. A magnetic state is given if it's over 4 meV lower, so where moments are just setting in, a traction can be too high by a few per cent of the peak. PBEsol and r²SCAN+rVV10 repeated the key energies, and the traction at r²SCAN's peak, as single points on its structures, strained to their own lattices, but for r²SCAN+rVV10, which is on r²SCAN's. HSE06 repeated the relaxed work on the unstrained structures and 8 k-points, with r²SCAN's change to the finer mesh added. The other functionals had the starting moments of r²SCAN's magnetic states, and tried no others. Bader's charges are from critic2. Neighbours are listed out to 3.41 Å, or to 1.22 times the nearest one's distance if that is more, and gaps are those on the k-mesh. There is no spin–orbit coupling, zero-point motion or temperature.", "known_errors": "On the cases calculated so far, the main method missed its check against published measurements, most of them taken from abstracts or at second hand: Griffith's toughness was off by 31% (0.18 MPa√m) at the median of 37 measured planes of brittle crystals, and too low in 25, and the order was right in 92% of the pairs whose measurements differ by over 30%. The plane of lowest toughness was one that is seen to cleave most readily in 36 of 47 crystals. In a sample of planes, a finer k-mesh or a thicker slab moved the work by under 1%, but by 3% where a face reconstructs deeply. Single points in a second code, our DFT code, on the same structures gave most works within 2%, and all within about 4%. With dispersion a slab still attracts its images: twice the vacuum raised such functionals' works by up to 0.013 J/m², which is 3% of a layered crystal's. A harder search of the wider cells was then added wherever a wider form competes, except in metallic elements, but such a plane may have a still lower one. The traction is that of the cut of the lowest rigid work, and on the learned potential another cut's peak is over 10% lower in 4% of planes.", "rigid_work_of_separation_J_per_m2": {"r2SCAN": 0.713, "PBEsol": 0.624, "r2SCAN+rVV10": 0.873}, "relaxed_work_of_separation_J_per_m2": {"r2SCAN": 0.649, "PBEsol": 0.56, "r2SCAN+rVV10": 0.809, "HSE06": 0.517}, "relaxed_work_of_separation_in_a_wider_cell_J_per_m2": {"r2SCAN": 0.591, "PBEsol": 0.498, "r2SCAN+rVV10": 0.761, "HSE06": 0.451}, "agreement_on_the_lowest_work": "The methods span 0.31 J/m², or 54% of their mean size.", "peak_traction_GPa": {"r2SCAN": 4.16, "PBEsol": 3.68, "r2SCAN+rVV10": 4.74}, "agreement_on_the_traction": "The methods span 1.06 GPa, or 25% of their mean size.", "opening_at_the_peak_r2SCAN_ang": 0.6, "Griffith_toughness_r2SCAN_MPa_sqrt_m": [0.164, 0.17], "stiffness_along_the_normal_r2SCAN_GPa": 54, "cut": {"bonds_broken_in_the_cell": "6 Na–Cl of 2.80 Å", "outermost_atoms": "1 Na + 1 Cl on both faces", "gap_between_its_atomic_planes_ang": 1.25, "bonds_broken_per_nm2": 17.1, "rigid_work_per_broken_bond_r2SCAN_eV": 0.26}, "perfect_crystal_r2SCAN": {"space_group": "Fm-3m (225)", "conventional_cell_to_which_the_indices_refer": {"a_ang": 5.597}, "gap_eV": 6.02, "atoms": [{"element": "Na", "neighbours_ang": "6 Cl at 2.799", "bader_charge_e": 0.88}, {"element": "Cl", "neighbours_ang": "6 Na at 2.799", "bader_charge_e": -0.88}]}, "rigid_opening_r2SCAN": {"columns": ["opening_ang", "energy_J_per_m2", "traction_GPa", "gap_eV"], "rows": ["0 | 0.0 | -0.04 | 6.02", "0.15 | 0.02 | 2.29 | 5.96", "0.3 | 0.065 | 3.49 | 5.89", "0.45 | 0.123 | 4.07 | 5.82", "0.56 | 0.168 | 4.03 | 5.76", "0.6 | 0.185 | 4.16 | 5.74", "0.8 | 0.268 | 3.93 | 5.65", "1.05 | 0.362 | 3.44 | 5.53", "1.4 | 0.469 | 2.58 | 5.39", "1.9 | 0.574 | 1.64 | 5.24", "2.6 | 0.653 | 0.74 | 5.16", "3.6 | 0.696 | 0.02 | 5.19", "apart | 0.713 | – | 5.5"]}, "starts_on_the_coarser_mesh_r2SCAN": [{"start": "the rigid cut", "work_J_per_m2": 0.65, "ended": "as the one given"}, {"start": "a shake of the best", "work_J_per_m2": 0.65}, {"start": "the potential's lowest", "cells": 2, "cut": "another, which is stepped", "work_J_per_m2": 0.59, "ended": "as the one given"}, {"start": "a shake of the best", "cells": 2, "cut": "another, which is stepped", "work_J_per_m2": 0.59}], "relaxed_slab_r2SCAN": {"slab_gap_eV": 5.78, "ionisation_energy_of_the_highest_filled_level_which_may_be_a_surface_state_eV": 6.95, "outermost_atoms_of_either_face": [{"element": "Cl", "depth_ang": 0.0, "moved_outwards_ang": 0.05, "moved_sideways_ang": 0.11, "neighbours_ang": "1 Na at 2.697, 1 Na at 2.790, 2 Na at 2.803", "bader_charge_e": -0.89}, {"element": "Na", "depth_ang": 0.16, "moved_outwards_ang": -0.11, "moved_sideways_ang": 0.16, "neighbours_ang": "1 Cl at 2.653, 1 Cl at 2.729, 2 Cl at 2.803", "bader_charge_e": 0.89}, {"element": "Cl", "depth_ang": 1.34, "moved_outwards_ang": -0.04, "moved_sideways_ang": 0.03, "neighbours_ang": "1 Na at 2.653, 1 Na at 2.728, 1 Na at 2.778, 2 Na at 2.801", "bader_charge_e": -0.88}, {"element": "Na", "depth_ang": 1.4, "moved_outwards_ang": -0.1, "moved_sideways_ang": 0.08, "neighbours_ang": "1 Cl at 2.697, 1 Cl at 2.713, 1 Cl at 2.785, 2 Cl at 2.801", "bader_charge_e": 0.88}, {"element": "Na", "depth_ang": 2.44, "moved_outwards_ang": 0.11, "moved_sideways_ang": 0.02, "neighbours_ang": "1 Cl at 2.728, 3 Cl at 2.796, 1 Cl at 2.828, 1 Cl at 2.875", "bader_charge_e": 0.88}], "structure": {"cell_ang": [[5.597, 0.0, 0.0], [2.799, 6.258, 0.0], [0.0, 0.0, 27.5]], "atoms_ang": ["Na 0.000 -7.354 6.359", "Cl -2.799 5.120 6.203", "Na 0.000 -11.347 7.601", "Cl -2.799 1.280 7.540", "Na 0.000 -15.001 8.646", "Cl -2.799 -2.523 8.685", "Na 0.000 -18.766 10.010", "Cl -2.799 -6.281 10.038", "Na 0.000 -22.521 11.247", "Cl -2.799 -9.997 11.233", "Na 0.000 -26.283 12.508", "Cl -2.799 -13.767 12.508", "Na 0.000 -30.038 13.759", "Cl -2.799 -17.522 13.759", "Na 0.000 -33.793 15.011", "Cl -2.799 -21.277 15.011", "Na 0.000 -37.555 16.271", "Cl -2.799 -25.047 16.286", "Na 0.000 -41.310 17.509", "Cl -2.799 -28.763 17.481", "Na 0.000 -45.075 18.873", "Cl -2.799 -32.521 18.834", "Na 0.000 -48.729 19.918", "Cl -2.799 -36.324 19.979", "Na 0.000 -52.722 21.160", "Cl -2.799 -40.165 21.316"]}}, "slab_in_the_wider_cell_r2SCAN": {"cell": "5.60 × 12.52 Å", "sort": "a stepped cut, which shares the atoms otherwise between the sides", "slab_gap_eV": 5.89, "ionisation_energy_of_the_highest_filled_level_which_may_be_a_surface_state_eV": 7.0, "outermost_atoms_of_either_face": [{"element": "Cl", "depth_ang": 0.0, "neighbours_ang": "1 Na at 2.738, 1 Na at 2.748, 2 Na at 2.803", "bader_charge_e": -0.89}, {"element": "Na", "depth_ang": 0.16, "neighbours_ang": "2 Cl at 2.681, 2 Cl at 2.803", "bader_charge_e": 0.89}, {"element": "Cl", "depth_ang": 1.24, "neighbours_ang": "1 Na at 2.684, 1 Na at 2.728, 2 Na at 2.801, 1 Na at 2.838", "bader_charge_e": -0.88}, {"element": "Na", "depth_ang": 1.31, "neighbours_ang": "2 Cl at 2.752, 1 Cl at 2.764, 2 Cl at 2.801", "bader_charge_e": 0.88}, {"element": "Na", "depth_ang": 2.46, "neighbours_ang": "1 Cl at 2.725, 1 Cl at 2.738, 2 Cl at 2.801, 1 Cl at 2.817", "bader_charge_e": 0.88}], "structure": {"cell_ang": [[5.597, 0.0, 0.0], [0.0, 12.516, 0.0], [0.0, 0.0, 30.0]], "atoms_ang": ["Na 0.001 -7.350 6.432", "Na 2.800 -50.094 22.437", "Cl -2.798 5.123 6.276", "Cl 0.001 -37.661 22.510", "Cl -2.798 -47.677 23.746", "Cl 0.001 7.623 7.512", "Na 0.001 -60.236 23.590", "Na 2.800 -4.976 7.584", "Cl -2.798 -2.475 8.742", "Cl 0.001 3.809 8.741", "Na 0.001 -15.030 8.848", "Na 2.800 -8.593 8.737", "Cl -2.798 -6.210 10.058", "Cl 0.001 -0.041 10.002", "Na 0.001 -18.746 10.016", "Na 2.800 -12.611 10.084", "Cl -2.798 -10.041 11.154", "Cl 0.001 -3.752 11.296", "Na 0.001 -22.560 11.172", "Na 2.800 -16.240 11.268", "Cl -2.798 -13.768 12.545", "Cl 0.001 -7.537 12.501", "Na 0.001 -26.263 12.516", "Na 2.800 -20.048 12.506", "Cl -2.798 -17.522 13.759", "Cl 0.001 -11.264 13.759", "Na 0.001 -30.038 13.759", "Na 2.800 -23.780 13.759", "Cl -2.798 -21.277 15.011", "Cl 0.001 -15.019 15.011", "Na 0.001 -33.793 15.011", "Na 2.800 -27.535 15.011", "Cl -2.798 -25.032 16.262", "Cl 0.001 -18.774 16.262", "Na 0.001 -37.547 16.262", "Na 2.800 -31.290 16.262", "Cl -2.798 -28.785 17.476", "Cl 0.001 -22.502 17.521", "Na 0.001 -41.323 17.505", "Na 2.800 -35.022 17.515", "Cl -2.798 -32.513 18.868", "Cl 0.001 -26.286 18.725", "Na 0.001 -45.025 18.850", "Na 2.800 -38.829 18.753", "Na 0.001 -48.839 20.006", "Na 2.800 -42.458 19.938", "Cl -2.798 -36.344 19.964", "Cl 0.001 -29.997 20.020", "Na 0.001 -52.555 21.173", "Na 2.800 -46.477 21.285", "Cl -2.798 -40.079 21.280", "Cl 0.001 -33.847 21.281"]}}, "run_times": ["r²SCAN relaxation of the crystal, in VASP (2 atoms): 82 s on 16 vCPUs (AMD EPYC).", "a search of cuts and their faces on the learned potential PET-MAD (26 atoms): 84 s on 16 vCPUs (Intel Xeon).", "r²SCAN relaxation of a slab, in VASP (26 atoms): 734 s on 16 vCPUs (AMD EPYC).", "r²SCAN relaxation of a slab, from a shake, in VASP (26 atoms): 2,281 s on 16 vCPUs (AMD EPYC).", "r²SCAN single point of the closed cell, in VASP, 2 runs (26 atoms): 98 to 142 s each on 16 vCPUs (AMD EPYC).", "r²SCAN single point of a slab, in VASP, 3 runs (26 atoms): 233 to 736 s each on 16 vCPUs (AMD EPYC).", "r²SCAN single point of a partly opened cut, in VASP, 11 runs (26 atoms): 155 to 291 s each on 16 vCPUs (AMD EPYC).", "PBEsol relaxation of the crystal, in VASP (2 atoms): 8 s on 16 vCPUs (AMD EPYC).", "PBEsol single point of the closed cell, in VASP (26 atoms): 56 s on 16 vCPUs (AMD EPYC).", "PBEsol single point of a slab, in VASP, 2 runs (26 atoms): 161 to 246 s each on 16 vCPUs (AMD EPYC).", "PBEsol single point of a partly opened cut, in VASP (26 atoms): 115 s on 16 vCPUs (AMD EPYC).", "r²SCAN+rVV10 single point of the closed cell, in VASP (26 atoms): 94 s on 16 vCPUs (AMD EPYC).", "r²SCAN+rVV10 single point of a slab, in VASP, 2 runs (26 atoms): 299 to 308 s each on 16 vCPUs (AMD EPYC, Intel Xeon).", "r²SCAN+rVV10 single point of a partly opened cut, in VASP (26 atoms): 206 s on 16 vCPUs (AMD EPYC).", "HSE06 single point of the closed cell, in VASP (26 atoms): 352 s on 32 vCPUs (AMD EPYC).", "HSE06 single point of a slab, in VASP, 3 runs (26 to 52 atoms): 942 to 3,428 s each on 32 vCPUs (AMD EPYC, Intel Xeon).", "a search of faces in a wider cell on the learned potential PET-MAD, 4 runs (52 atoms): 866 to 1,978 s each on 16 vCPUs (AMD EPYC).", "r²SCAN relaxation of a slab, in VASP, 3 runs (52 atoms): 763 to 3,230 s each on 32 vCPUs (AMD EPYC, Intel Xeon).", "r²SCAN relaxation of a slab, from a shake, in VASP (52 atoms): 6,152 s on 32 vCPUs (AMD EPYC).", "r²SCAN single point of a slab, in VASP, 4 runs (52 atoms): 456 to 1,140 s each on 32 vCPUs (AMD EPYC).", "PBEsol single point of a slab, in VASP, 2 runs (52 atoms): 519 to 603 s each on 32 vCPUs (AMD EPYC).", "r²SCAN+rVV10 single point of a slab, in VASP, 2 runs (52 atoms): 948 to 3,284 s each on 32 vCPUs (AMD EPYC, Intel Xeon).", "r²SCAN phonons and stiffness of the unstrained crystal, in VASP (32 atoms): 455 s on 32 vCPUs (Intel Xeon)."]}